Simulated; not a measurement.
{"formula": "FrCaAlF6", "space_group": "Imma", "property": "effective masses", "method": {"name": "r²SCAN without spin–orbit coupling or phonons, as the bare bands' conductivity masses, averaged over each edge's carriers at 300 K", "program": "The DFT code and BoltzTraP2 26.3.1"}, "notes": ["A carrier's mass is the harmonic mean over directions.", "The distance to the next band is the least at one k-point, among the states within 0.1 eV of the edge.", "Spin–orbit coupling on its heavy atoms can change the masses markedly.", "Coordinates of k are in the reciprocal axes of the conventional cell.", "The remaining notes are on the crystal's structure and ground state.", "Nearly all the compounds of Fr from which the hull is built are copies of like elements' compounds, so a missing competing phase is likelier than usual.", "The gap of a halide in r²SCAN is typically 25 to 35% too narrow, by our tests."], "caution": "Some of these results are doubtful; see the notes after them.", "values": {"electron_mass_mₑ": 0.48, "electron_masses_by_direction_mₑ": {"along a": 0.47, "along b": 0.48, "along c": 0.49}, "electron_density_of_states_mass_mₑ": 0.47, "effective_density_of_conduction_states_at_300_K_per_cm3": 8.1e+18, "conduction_bottom_at": "Γ", "distance_to_the_next_conduction_band_eV": 1.83, "hole_mass_mₑ": 9.6, "hole_masses_by_direction_mₑ": {"along b": 5.5, "along c": 11, "along a": 26}, "hole_density_of_states_mass_mₑ": 8.9, "effective_density_of_valence_states_at_300_K_per_cm3": 6.7e+20, "valence_top_at": "zone-boundary point k = (0, 0, 1)", "distance_to_the_next_valence_band_eV": 0.0}, "structure": {"cell": {"a": 7.278, "b": 7.85, "c": 10.4}, "sites": [["Fr", "4e", 0, 0.25, 0.6072], ["Ca", "4a", 0, 0, 0], ["Al", "4c", 0.25, 0.25, 0.25], ["F", "4e", 0, 0.25, 0.2677], ["F", "4e", 0, 0.25, 0.902], ["F", "16j", 0.2334, 0.0884, 0.1281]], "relaxed_in": "r²SCAN", "starting_structure": "a guess, made by putting other elements into another crystal's structure, with its cell estimated from like compounds, by learned potentials and a fit to DFT's volumes"}, "ground_state": {"method": "r²SCAN", "program": "dft", "energy_above_hull_meV_per_atom": 0, "magnetic_order": "none"}, "notes_on_the_results": {"on_the_method": {"known_error": "We have no test on bands as narrow as its holes', whose masses depend strongly on the functional, and whose real carriers often hop as small polarons, while in our tests the electrons' masses of 12 semiconductors were 8% off HSE06's."}}, "run_times": {"this_property": ["r²SCAN single point with band energies, 5 runs (18 atoms, 45 k-points): from 9 s (bands at 38 k-points) to 24 s (bands at 320 k-points) on 16 vCPUs (AMD EPYC), summing to 90 s.", "BoltzTraP2, band interpolation and Boltzmann transport (18 atoms, 10 bands, 384 irreducible k-points): 5 s on 4 vCPUs (AMD EPYC).", "Together these used 24 vCPU-minutes."]}}